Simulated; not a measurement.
{"title": "Electromigration barriers: the Pd vacancy in PdSi", "crystal": {"formula": "PdSi", "structure": "MnP type", "space group": "Pnma (62)", "r²SCAN conventional cell's edges in Å, and its angles": [5.583, 3.45, 6.13, 90.0, 90.0, 90.0]}, "method": "Plane-wave PAW DFT in our DFT code, in a periodic cell of 96 sites, at the perfect crystal's lattice at 0 K, with no spin–orbit coupling or zero-point energy. The learned potential PET-MAD proposed the starting structures, and gives none of the values. Structures and vibrations are r²SCAN's, without spin, with 0.25 eV of Gaussian smearing and k-points about 0.26 Å⁻¹ apart. Energies are single points on an interpolated mesh that is three times as fine, extrapolated from 0.15 eV of smearing to none, each with a search for lower electronic and magnetic states at 0.41 Å⁻¹. PBEsol and RPBE take those structures, scaled to their own volumes of the crystal. The smooth cutoff's middle is 390 eV in r²SCAN and 360 eV in the others. Each energy is corrected to zero pressure, by r²SCAN's stress and bulk modulus.", "lab_check": "This method missed its lab check. The main method differed from the measured values of 12 energies of vacancies' formation and migration by 12% on average; 5 elements' activation energies of self-diffusion by 3% on average; 5 elements' diffusion coefficients at high temperatures by a factor of 6.9 on average (all too low); 7 tracers' activation energies in compounds by 27% on average (5 too high); and 4 tracers' diffusion coefficients in compounds by a factor of 110 on average (all too low). Those are in Al, Co, Cu, Mo, MoSi2, Ni2Si, Ni3Al, NiAl, TiAl and W, and we found no firm value for Ru, Rh or Ir. Only the compounds' tracers were outside our limits. Compounds were taken as exactly stoichiometric, though a slight excess of one element can move their energies by more than these misses.", "our_tests": "In r²SCAN, in five or six crystals of high symmetry, cells of over twice the size moved 24 single defects' formation energies by 2% on average (0.13 eV at most), and 10 vacancies' barriers by 2% (0.08 eV). One of those cells' 9 searches for an interstitial missed its lowest form, by 0.2 eV. Denser k-points moved such energies by under 1% on average, and prefactors by up to threefold. A second search, on another potential, repeated 20 of 20 defects' barriers, and VASP's single points differed on 13 by under 1% on average (0.04 eV at most). A search can still miss a lower form or route. ", "about": "As this defect travels it carries 1 Pd atom the other way. A migration barrier is the highest saddle of the lowest route found on which the defect advances without end, over the lowest form that has the same atoms, which needn't lie on that route. How much it carries depends on its number too, so the activation energy adds its formation energy, with atoms taken from or given to the bulk. That is an effective energy at 300 °C, with the chemical potentials that the bulk's single defects set at the exact composition. Rates are from classical harmonic transition-state theory, with the forms in equilibrium with each other, and are poor for barriers under about 0.15 eV. All methods use r²SCAN's vibrations of all the free atoms, in which any mode under 1.0 THz counts as that, but for a saddle's unstable one. Diffusion is that of a walk on the listed hops. A hop with no prefactor of its own takes that of r²SCAN's limiting one, and a form with no vibrations of its own takes the entropy of r²SCAN's lowest. The walk's count of parallel paths can be threefold off. The temperatures stand for a working chip, an accelerated test and the hottest step in making its wiring, at zero pressure. The current's force isn't calculated here. Lengths are in Å, volumes in Å³, charges in e and moments in μB. Bader charges are rough, and are left out where the program found their basins unstable.", "search": {"about": "The potential tried hops of near atoms of either element into an empty site, and of two in a chain where one alone fell back. The defect had to stay within about 5 Å across, with at most three further misplaced atoms or empty sites. It sought no saddle over 7 eV. r²SCAN screened the likely hops by single points, and refined the lowest routes by climbing-image elastic bands.", "on the potential": {"forms": 150, "elastic bands": 761}, "in r²SCAN": {"single points": 25, "relaxations": 1, "elastic bands": 2}}, "effective formation energy of its lowest form, eV": {"r²SCAN": 0.81, "PBEsol": 0.95, "RPBE": 0.74, "spread": "0.21 eV, or 25% of their mean size"}, "supercell": [[0.0, -10.3501, 6.1305], [0.0, 10.3501, 6.1305], [-11.1664, 0.0, -6.1305]], "perfect crystal, in r²SCAN": {"Si": {"mean Bader charge": 0.62, "mean Bader volume": 12.7}, "Pd": {"mean Bader charge": -0.62, "mean Bader volume": 16.8}}, "forms, with energies over each method's lowest": [{"form": 1, "energy, eV": {"r²SCAN": 0.0, "PBEsol": 0.0, "RPBE": 0.0}, "in r²SCAN": {"parts": [{"part": "Pd vacancy", "neighbours": {"Si": "1 at 2.26, 2 at 2.30, 1 at 2.32, 2 at 2.57", "Pd": "4 at 2.86"}, "neighbours in the perfect cell": {"Si": "1 at 2.44, 2 at 2.47, 1 at 2.53, 2 at 2.59", "Pd": "2 at 2.88, 2 at 2.91"}, "neighbours' mean Bader charges": {"Si": 0.55, "Pd": -0.71}}], "structure": {"elements, in order": "Si48Pd47", "positions": [[-4.7311, -2.5875, 3.2664], [-0.9803, -0.8602, 2.6298], [-1.8262, -2.5875, 5.6887], [-3.7915, -0.8619, 0.4734], [-4.5924, 7.7626, 3.5056], [-0.986, -0.8575, 8.7601], [-1.8233, 7.7626, 5.683], [-3.7705, -0.869, 6.5578], [-4.6215, 0.8657, 3.533], [-0.9747, 2.5923, 2.6274], [-1.8288, 0.8496, 5.6781], [-3.7882, 2.575, 0.4464], [-4.622, -9.5023, 3.5016], [-0.9747, 2.5829, 8.758], [-1.8258, 0.8567, -0.421], [-3.7881, 2.6001, 6.5769], [-4.622, 4.3273, 3.5016], [-0.986, -4.3175, 8.7601], [-1.8258, 4.3185, 5.7096], [-3.7704, -4.306, 6.5578], [-4.6214, -6.0407, 3.533], [-0.9803, -4.3148, 2.6298], [-1.8288, -6.0245, 5.6781], [-3.7915, 6.0371, 6.6041], [-10.1838, 4.3161, -2.6284], [-6.512, -4.1486, 2.5727], [-7.3774, 4.3273, -0.4641], [-9.345, -4.3216, 0.431], [-10.1892, -2.5875, 3.5026], [-6.512, -1.0262, 2.5728], [-7.3854, -2.5875, 5.6964], [-9.3451, -0.8532, 0.4309], [-10.1846, 0.8517, -2.6312], [-6.5463, -7.725, 2.6244], [-7.3881, 0.8364, -0.4348], [-9.35, -7.7629, 0.4355], [-10.1838, 0.8591, 3.5022], [-6.5463, 2.5501, 2.6244], [-7.3774, 0.8479, 5.6665], [-9.3501, 2.5879, 0.4354], [-10.1846, 4.3234, 3.4994], [-6.5533, 6.0295, 2.6281], [-7.3881, -6.0114, -0.4347], [-9.3402, 6.04, 0.429], [-10.1754, -2.5875, -2.6219], [-6.5533, 9.4957, 2.6281], [-7.3065, -2.5875, -0.3698], [-9.3402, -0.8649, 6.5595], [-0.0235, -0.8685, 4.9597], [-2.7985, -2.5875, 1.854], [-2.8297, -0.8754, 4.2217], [-5.5567, -2.5876, 7.3215], [-0.0095, -0.8644, 11.0913], [-2.764, -2.5875, 8.0359], [-2.8162, 9.5003, 4.2421], [-5.5725, 0.7648, 1.1887], [-0.0181, 2.5856, 4.9557], [-2.7767, 0.8894, 1.9113], [-2.812, 2.5982, 4.2459], [-5.5713, 0.8827, 7.3028], [-0.0181, -7.7605, 4.9557], [-2.783, 0.8681, 8.0201], [-2.812, -7.7732, 4.246], [-5.5713, 4.2925, 1.1722], [-0.0095, 6.0396, 4.9608], [-2.783, 4.307, 1.8895], [-2.8162, 6.0249, 4.242], [-5.5724, -5.9397, 1.1887], [-0.0234, -4.3065, 4.9598], [-2.7767, 4.2858, 8.0418], [-2.8296, -4.2996, 4.2217], [-11.1571, -6.0303, 1.1631], [-5.6065, -4.2927, 4.9812], [-8.363, -6.0583, 1.8905], [-8.3693, -4.3015, 4.2127], [-11.1406, -2.5874, 1.1735], [-5.6065, -0.8822, 4.9813], [-8.3443, -2.5873, 1.8601], [-8.3693, -0.8734, 4.2128], [-11.1446, 0.8621, -4.9656], [-5.6073, 2.5478, -1.1507], [-8.3532, -9.486, 1.8837], [-8.3873, 2.5837, -1.8919], [-11.1572, 0.8553, 1.163], [-5.6073, 2.6274, 4.9798], [-8.363, 0.8833, 1.8905], [-8.3874, 2.5915, 4.2387], [-11.1446, 4.313, 1.165], [-5.5984, 6.0963, 4.9752], [-8.3532, 4.3109, 1.8837], [-8.3824, -4.2946, -1.8914], [-11.1635, 7.7626, 1.1768], [-5.5985, -0.9212, -1.1552], [-8.3534, 7.7626, 1.8931], [-8.3823, -0.8806, -1.8914]]}}}], "hops, with energies likewise": [{"hop": 1, "from form": 1, "to form": 1, "moves": ["Pd goes 2.82 Å along about ⟨011⟩, from Pd's site to Pd's site"], "saddle, eV": {"r²SCAN": 1.58, "PBEsol": 1.58, "RPBE": 1.39}, "r²SCAN Vineyard prefactor from form 1, THz": 36.0}, {"hop": 2, "from form": 1, "to form": 1, "moves": ["Pd goes 2.83 Å, from Pd's site to Pd's site"], "saddle, eV": {"r²SCAN": 2.3, "PBEsol": 2.38, "RPBE": 2.04}, "r²SCAN Vineyard prefactor from form 1, THz": 51.0}], "directions": {"along a": {"the hops in one period of r²SCAN's route, each in some orientation and sense": [2, 2], "limiting hop": {"r²SCAN": 2, "PBEsol": 2, "RPBE": 2}, "migration barrier, eV": {"r²SCAN": 2.3, "PBEsol": 2.38, "RPBE": 2.04, "spread": "0.34 eV, or 15% of their mean size"}, "activation energy, with its formation, eV": {"r²SCAN": 3.1, "PBEsol": 3.33, "RPBE": 2.78, "spread": "0.55 eV, or 18% of their mean size"}, "r²SCAN migration volume": 5.2, "rates": {"r²SCAN unstable mode, i THz": 3.7, "r²SCAN Vineyard prefactor from form 1, in the fixed cell, THz": 51.0, "modes too soft to be harmonic, which count as 1.0 THz, with a slightly unstable one negative": [0.5], "prefactor with thermal expansion, as used, THz": 460.0, "log10 of the passages over one such saddle each way, per second, over the number of defects in the lowest form": {"100 °C": {"r²SCAN": -16.4, "PBEsol": -17.5, "RPBE": -12.9, "spread": 4.6}, "300 °C": {"r²SCAN": -5.5, "PBEsol": -6.3, "RPBE": -3.3, "spread": 3.0}, "400 °C": {"r²SCAN": -2.5, "PBEsol": -3.1, "RPBE": -0.6, "spread": 2.5}}}, "log10 of the defect's own diffusion coefficient at 300 °C, in cm²/s": {"r²SCAN": -20.7, "PBEsol": -21.4, "RPBE": -18.4}, "limiting saddle, in r²SCAN": {"moving atoms": [{"element": "Pd", "off the straight line": 0.04, "neighbours": {"Si": "3 at 2.31, 1 at 2.63"}, "Bader charge": -0.82, "Bader volume": 20.3}], "structure": {"elements, in order": "Si48Pd47", "positions": [[-4.8713, -2.588, 3.2252], [-0.9884, -0.8629, 2.6506], [-1.8093, -2.5873, 5.6764], [-3.7849, -0.8394, 0.4532], [-4.591, 7.7629, 3.5125], [-0.9646, -0.8611, 8.762], [-1.8448, 7.7627, 5.7074], [-3.754, -0.8707, 6.5601], [-4.5929, 0.862, 3.5266], [-0.9685, 2.604, 2.6225], [-1.8005, 0.8332, 5.6769], [-3.7577, 2.5978, 0.4326], [-4.613, -9.4945, 3.493], [-0.9685, 2.5714, 8.7531], [-1.8255, 0.8453, -0.4236], [-3.7574, 2.5773, 6.5626], [-4.6131, 4.3199, 3.4935], [-0.9647, -4.3134, 8.762], [-1.8254, 4.3301, 5.7067], [-3.7533, -4.304, 6.5606], [-4.5917, -6.0381, 3.5276], [-0.9883, -4.3118, 2.6508], [-1.8003, -6.0078, 5.6773], [-3.7849, 6.0146, 6.5836], [-10.1915, 4.3507, -2.6272], [-6.5201, -4.5322, 2.7599], [-7.4112, 4.3088, -0.4283], [-9.1974, -4.0724, 0.4817], [-10.1293, -2.5872, 3.4663], [-6.5222, -0.6482, 2.756], [-7.3911, -2.5872, 5.7182], [-9.1983, -1.1018, 0.4816], [-10.2107, 0.862, -2.619], [-6.5769, -7.7525, 2.6211], [-7.4018, 0.8741, -0.4411], [-9.356, -7.7194, 0.4431], [-10.1916, 0.8248, 3.5033], [-6.5769, 2.5772, 2.6209], [-7.4112, 0.8662, 5.7017], [-9.3562, 2.5448, 0.4434], [-10.2105, 4.3137, 3.5117], [-6.5497, 6.0137, 2.6046], [-7.4017, -6.0492, -0.4417], [-9.3735, 6.0334, 0.4647], [-10.1847, -2.5873, -2.6356], [-6.5499, 9.5122, 2.6043], [-7.4082, -2.5866, -0.6921], [-9.3735, -0.8579, 6.5951], [0.0201, -0.8889, 4.9833], [-2.8602, -2.5875, 1.8701], [-2.8311, -0.8603, 4.2249], [-5.554, -2.5871, 7.3301], [-0.0311, -0.8792, 11.1044], [-2.7386, -2.5871, 8.0284], [-2.8164, 9.4808, 4.2335], [-5.5445, 0.8915, 1.1475], [-0.02, 2.5972, 4.9566], [-2.7664, 0.8886, 1.9117], [-2.7989, 2.5988, 4.2443], [-5.5674, 0.8903, 7.2895], [-0.0201, -7.7716, 4.9566], [-2.7756, 0.8534, 8.0227], [-2.7988, -7.7736, 4.2445], [-5.5675, 4.2849, 1.1596], [-0.031, 6.0546, 4.9738], [-2.7756, 4.3218, 1.8924], [-2.8165, 6.0448, 4.2334], [-5.5442, -6.0676, 1.1469], [0.0205, -4.2857, 4.9834], [-2.7663, 4.2867, 8.0421], [-2.8311, -4.3145, 4.225], [-11.1523, -6.0433, 1.173], [-5.6168, -4.3009, 5.0171], [-8.3694, -5.9542, 1.8923], [-8.4112, -4.2835, 4.2694], [-11.0962, -2.5873, 1.1976], [-5.6171, -0.8741, 5.0153], [-6.9093, -2.5923, 1.5577], [-8.4114, -0.8915, 4.269], [-11.153, 0.8635, -4.9508], [-5.6019, 2.5794, -1.1832], [-8.3703, -9.4478, 1.8849], [-8.4047, 2.6079, -1.9003], [-11.1526, 0.8689, 1.1727], [-5.602, 2.5951, 4.9467], [-8.3696, 0.7794, 1.8922], [-8.4048, 2.567, 4.2299], [-11.153, 4.312, 1.1798], [-5.6096, 6.0584, 4.9569], [-8.3704, 4.2733, 1.8852], [-8.396, -4.378, -1.9609], [-11.1891, 7.7628, 1.1863], [-5.6093, -0.8822, -1.1744], [-8.3683, 7.7629, 1.8873], [-8.3962, -0.796, -1.961]]}}}, "along b": {"the hops in one period of r²SCAN's route, each in some orientation and sense": [1, 1], "limiting hop": {"r²SCAN": 1, "PBEsol": 1, "RPBE": 1}, "migration barrier, eV": {"r²SCAN": 1.58, "PBEsol": 1.58, "RPBE": 1.39, "spread": "0.19 eV, or 12% of their mean size"}, "activation energy, with its formation, eV": {"r²SCAN": 2.38, "PBEsol": 2.53, "RPBE": 2.14, "spread": "0.39 eV, or 17% of their mean size"}, "r²SCAN migration volume": 1.4, "rates": {"r²SCAN unstable mode, i THz": 2.4, "r²SCAN Vineyard prefactor from form 1, in the fixed cell, THz": 36.0, "prefactor with thermal expansion, as used, THz": 64.0, "log10 of the passages over one such saddle each way, per second, over the number of defects in the lowest form": {"100 °C": {"r²SCAN": -7.5, "PBEsol": -7.6, "RPBE": -5.0, "spread": 2.6}, "300 °C": {"r²SCAN": -0.1, "PBEsol": -0.1, "RPBE": 1.6, "spread": 1.7}, "400 °C": {"r²SCAN": 2.0, "PBEsol": 2.0, "RPBE": 3.4, "spread": 1.4}}}, "log10 of the defect's own diffusion coefficient at 300 °C, in cm²/s": {"r²SCAN": -15.6, "PBEsol": -15.6, "RPBE": -14.0}, "limiting saddle, in r²SCAN": {"moving atoms": [{"element": "Pd", "off the straight line": 0.42, "neighbours": {"Si": "1 at 2.28, 1 at 2.36, 1 at 2.51, 1 at 2.73", "Pd": "1 at 2.70, 1 at 2.97"}, "Bader charge": -0.55, "Bader volume": 18.4}], "structure": {"elements, in order": "Si48Pd47", "positions": [[-4.71, -2.5573, 3.3235], [-0.9884, -0.8692, 2.635], [-1.8556, -2.6021, 5.7126], [-3.8898, -0.9497, 0.4493], [-4.6726, 7.6122, 3.6141], [-1.012, -0.8641, 8.7677], [-1.8059, 7.8095, 5.6852], [-3.7955, -0.8914, 6.5996], [-4.6467, 0.8979, 3.5358], [-1.0043, 2.5913, 2.6149], [-1.8276, 0.8325, 5.6795], [-3.8089, 2.5696, 0.4836], [-4.6332, -9.4797, 3.4769], [-0.9274, 2.5468, 8.7971], [-1.8382, 0.8316, -0.3985], [-3.8065, 2.5855, 6.5516], [-4.683, 4.4724, 3.5289], [-1.0013, -4.3228, 8.7744], [-1.7679, 4.2578, 5.6924], [-3.7984, -4.3114, 6.5527], [-4.6169, -6.0555, 3.5294], [-0.9926, -4.3303, 2.6212], [-1.8437, -6.041, 5.6982], [-3.4942, 5.8026, 6.6716], [-10.1676, 4.3179, -2.6369], [-6.4951, -4.0521, 2.4682], [-7.38, 4.3484, -0.4747], [-9.3557, -4.3114, 0.4405], [-10.2011, -2.5772, 3.5165], [-6.518, -1.0157, 2.6036], [-7.38, -2.5974, 5.7072], [-9.3636, -0.8445, 0.4198], [-10.2015, 0.858, -2.6408], [-6.5332, -7.6908, 2.6124], [-7.3897, 0.8607, -0.444], [-9.335, -7.7428, 0.4243], [-10.1771, 0.8549, 3.5123], [-6.5431, 2.5547, 2.6001], [-7.3682, 0.8786, 5.6609], [-9.3317, 2.5888, 0.437], [-10.1845, 4.3127, 3.5003], [-6.4752, 5.989, 2.8118], [-7.3431, -5.9812, -0.4658], [-9.3244, 6.0419, 0.4188], [-10.1886, -2.5886, -2.6299], [-6.579, 9.51, 2.5789], [-7.4883, -2.5618, -0.4296], [-9.337, -0.8662, 6.5825], [-0.0415, -0.8815, 4.963], [-2.7838, -2.5997, 1.8663], [-2.8455, -0.8888, 4.2435], [-5.5767, -2.6191, 7.3358], [-0.0022, -0.8582, 11.1063], [-2.8115, -2.6101, 8.078], [-2.8273, 9.5317, 4.2439], [-5.5731, 0.7517, 1.1814], [-0.0058, 2.5795, 4.9522], [-2.7973, 0.8401, 1.9082], [-2.8103, 2.5567, 4.244], [-5.5725, 0.9108, 7.2802], [-0.0149, -7.7612, 4.979], [-2.7823, 0.8737, 8.013], [-2.8074, -7.8223, 4.2918], [-5.5758, 4.3022, 1.133], [-0.0038, 6.0357, 4.9558], [-2.8172, 4.3248, 1.9156], [-2.8285, 6.0282, 4.2921], [-5.5479, -5.8923, 1.1805], [-0.0324, -4.3117, 4.9574], [-2.7296, 4.1281, 8.1191], [-2.8214, -4.3248, 4.2202], [-11.1719, -6.0288, 1.1728], [-5.6011, -4.2921, 4.9385], [-8.3534, -6.0497, 1.8683], [-8.3559, -4.2867, 4.1847], [-11.1797, -2.593, 1.1882], [-5.6087, -0.8631, 4.9956], [-8.3892, -2.5479, 1.8756], [-8.3679, -0.8589, 4.2401], [-11.1566, 0.8664, -4.9575], [-5.6063, 2.5593, -1.1568], [-8.3599, -9.4617, 1.8724], [-8.3851, 2.6025, -1.8999], [-11.1548, 0.8385, 1.1672], [-5.6083, 2.7188, 4.9593], [-8.3632, 0.8674, 1.886], [-8.3891, 2.5809, 4.2234], [-11.1117, 4.3047, 1.1729], [-5.2446, 7.1062, 6.0012], [-8.3329, 4.3231, 1.8814], [-8.4064, -4.3162, -1.8812], [-11.1502, 7.7573, 1.1755], [-5.6446, -0.8229, -1.2527], [-8.3511, 7.7574, 1.9027], [-8.4214, -0.828, -1.9233]]}}}, "along c": {"the hops in one period of r²SCAN's route, each in some orientation and sense": [2, 1, 2, 1], "limiting hop": {"r²SCAN": 2, "PBEsol": 2, "RPBE": 2}, "energies and rates": "the same as along a", "log10 of the defect's own diffusion coefficient at 300 °C, in cm²/s": {"r²SCAN": -20.6, "PBEsol": -21.3, "RPBE": -18.3}}}, "for reference, copper's vacancy, calculated alike": {"migration barrier, eV": {"r²SCAN": 0.81, "PBEsol": 0.82, "RPBE": 0.69}, "activation energy, with its formation, eV": {"r²SCAN": 1.96, "PBEsol": 2.07, "RPBE": 1.68}}, "doubts": ["Some of these results are doubtful; see the notes after them."], "notes_on_the_results": {"doubts": ["The potential's search left paths untried or unsettled that might be lower."]}, "run_times": ["r²SCAN relaxation of the crystal, and its stresses in each functional, in our DFT code (8 atoms): 150 s on 16 vCPUs (AMD EPYC).", "r²SCAN relaxation in our DFT code (96 atoms): 15 s on 16 vCPUs (AMD EPYC).", "r²SCAN single point, with a search for lower electronic states, in our DFT code (96 atoms): 338 s on 16 vCPUs (AMD EPYC).", "PBEsol single point, with a search for lower electronic states, in our DFT code (96 atoms): 97 s on 16 vCPUs (AMD EPYC).", "RPBE single point, with a search for lower electronic states, in our DFT code (96 atoms): 88 s on 16 vCPUs (AMD EPYC).", "r²SCAN vibrations in our DFT code, 5 runs (95 to 96 atoms): 14 to 484 s each on one H200.", "search for forms and paths on a learned potential (95 atoms): 4,215 s on 16 vCPUs (Intel Xeon).", "r²SCAN single points on proposed structures in our DFT code, 5 runs (95 atoms): 7 to 23 s each on one H200.", "r²SCAN relaxation in our DFT code (95 atoms): 9 s on one H200.", "r²SCAN climbing-image elastic band in our DFT code, 2 runs (95 atoms): 24 to 25 s each on one H200.", "r²SCAN single point, with a search for lower electronic states, in our DFT code, 3 runs (95 atoms): 17 to 25 s each on one H200.", "PBEsol single point, with a search for lower electronic states, in our DFT code, 3 runs (95 atoms): 14 to 19 s each on one H200.", "RPBE single point, with a search for lower electronic states, in our DFT code, 3 runs (95 atoms): 12 to 22 s each on one H200."]}